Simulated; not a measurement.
{"material": "Pnma TiB(001) on R-3m Tl₂O(0001)", "family": "metals on semiconductors and insulators", "design": {"substrate": "Tl2O", "film": "TiB", "fit": 1}, "method": "One abrupt interface between two stoichiometric slabs in vacuum, at 0 K, with the film strained to the substrate. Indices are on the axes of each space group's standard setting. Each crystal was relaxed beforehand in r²SCAN+rVV10 in VASP. The learned potential PET-MAD ranked its faces and endings, and with D3 chose the arrangement, and but for magnetic metals and some other magnets set the film's thinning and inner displacements and each slab's far face, which DFT holds as they are. r²SCAN+rVV10 in our DFT code (PAW, 480 eV, dipole correction) relaxed up to 6 Å on each side of the interface, and the same atoms of each slab alone, for up to three pairs of endings. The values are those of the pair with the highest work of separation less the cost of its two cuts, which is the potential's less what the bare slabs gain in DFT. Band edges are those of the unstrained bulk crystals in HSE06, plus any spin–orbit shift from r²SCAN in VASP, lined up by the atoms' potentials in each slab's middle, and followed to the interface along any field there.", "check_against_measurements": {"summary": "The barriers were compared with published measurements on 249 pairs, whatever face was measured and with a pair's two barriers related by its measured gap, and were 0.45 eV off for electrons and 0.53 for holes (root mean square), with the largest misses on wide gaps. Their differences between two substrates under one metal beat predicting none, though for electrons only narrowly without the gaps of over 5 eV, but those between two metals on one substrate didn't: they were 0.44 eV off against 0.38, though 70% of those measured at 0.2 eV or more had the right sign. The works were compared with those of 62 pairs, mostly from liquid drops on ceramics or glass and then raised by 28% (the median by which the solid metals' calculated surface energies exceed their liquids' measured surface tensions), and were 0.76 J/m² too high on average, most of all on nitrides, SiC and diamond, and their differences were worse than predicting none (1.04 against 0.54 J/m²). The dipole is unchecked. Where two metals' barriers were calculated to differ by 0.65 eV or more, the measured difference was typically a third of that, so a ranking of metals is the calculation's, and may not hold in real contacts. The 25 electron barriers that were calculated at 0.6 eV or less, with 1.5 eV or more for holes, were 0.5 eV too low on average. About a fifth of the library was added after this comparison: most of its magnets, ordered alloys and semimetals, every crystal of over 24 atoms, and those with Pr, Nd or a noble gas. Eleven electron barriers with those metals, seven of them Cr's, were then 0.77 eV off, or 0.43 without Cr on BN, which was 2.2 eV too low. Three more were stopped unfinished.", "properties": {"electron barrier": {"bar": "missed, with an error in a change of substrate of 0.63 eV, against a bar of 0.40 and 1.31 for predicting no change", "least_change_taken_as_resolved": "0.65 eV"}, "hole barrier": {"bar": "missed, with an error in a change of substrate of 0.80 eV, against a bar of 0.40 and 1.71 for predicting no change", "least_change_taken_as_resolved": "0.8 eV"}}, "failed": {"a barrier's change between two metals on one substrate": "an error of 0.44 eV, against a bar of 0.40 and 0.38 for predicting no change", "work of separation": "an error in a change of 1.04 J/m², against a bar of 0.45 and 0.54 for predicting no change"}}, "known_limit": "Against measurements of liquid metals on crystals with a gap, this method's works of separation did worse than predicting no change. They are those of ideal, clean faces, and can be many times the measured ones, above all on diamond, SiC and nitrides. Our DFT code often warns that a k-mesh, which is shifted off Γ, lacks the crystal's symmetry. For 107 bulk crystals with that warning, the HSE06 gaps were within 0.1 eV of VASP's. Its effect on the slabs is untested.", "warnings": ["Nothing tests how far the two crystals would react in time, or whether this interface could be grown. Other faces, endings or oxygen contents can give very different values."], "caution": "Some of these results are doubtful; see the notes after them.", "substrate": {"formula": "Tl2O", "space_group": "R-3m", "lattice_lengths_A": [3.512, 3.512, 38.201], "face": "(0001)", "cells_in_the_ending": 1, "outer_planes_before_relaxing": "Tl, O at 1.5 Å", "on_the_relaxed_bare_face": "each element's outermost atom lies at a depth of 0.0 Å for Tl and 1.5 Å for O", "hse06_gap_eV": 0.96, "r2scan_rvv10_gap_without_spin_orbit_coupling_eV": 0.79, "spin_orbit_coupling_included": true, "bare_ionisation_energy_eV": 5.08, "bare_electron_affinity_eV": 4.12}, "film": {"formula": "TiB", "space_group": "Pnma", "lattice_lengths_A": [6.101, 3.047, 4.554], "face": "(001)", "cells_in_the_ending": 1, "outer_planes_before_relaxing": "TiB, TiB at 1.1 Å, TiB at 2.3 Å", "on_the_relaxed_bare_face": "each element's outermost atom lies at a depth of 0.0 Å for Ti and 0.3 Å for B", "note": "The lattice lengths are the unstrained crystal's, and the bare levels the strained film's.", "bare_work_function_eV": 3.82}, "fit": "4 cells of TiB(001) on 7 of Tl₂O(0001), with [010] along [10-10], in 74.8 Å² and 180 atoms; the film is strained by +0.8% and −0.2% in the plane and −0.1% along its normal", "values": {"electron_barrier_eV": -0.28, "hole_barrier_eV": 1.24, "work_of_separation_J_per_m2": 1.25, "shortest_distance_across_A": 2.58, "interface_dipole_eV": -0.02}, "standard_errors": {"work_of_separation_J_per_m2": 0.1, "electron_barrier_eV": 0.29, "hole_barrier_eV": 0.29, "interface_dipole_eV": 0.33, "shortest_distance_across_A": 0.09}, "definitions": {"electron_barrier_eV": "The substrate's conduction edge less the Fermi level.", "hole_barrier_eV": "The Fermi level less the substrate's valence edge.", "work_of_separation_J_per_m2": "The energy to part the interface into two relaxed slabs, with the film still strained.", "shortest_distance_across_A": "The shortest distance between an atom of the substrate and one of the film.", "interface_dipole_eV": "How far joining raises the film's levels against the substrate's, from where a common vacuum level puts them.", "standard_errors": "Rough allowances for tied endings, a field in a slab, charge in r²SCAN's bands or a semimetal's gap on the k-mesh. They aren't statistical, and leave out the method's own error."}, "search": ["the learned potential PET-MAD, with D3's dispersion, relaxed 48 placings of 6 pairs of endings, and has a work of separation of 1.33 J/m² for this one", "Tl₂O ends, before relaxing and in one cell of its face, in Tl, O at 1.5 Å", "TiB ends, before relaxing and in one cell of its face, in TiB, TiB at 1.1 Å, TiB at 2.3 Å"], "other_endings": ["in the same DFT with Tl₂O ending in another arrangement of the same planes, which ranks 0.00 J/m² behind: electron barrier −0.27 eV, hole barrier 1.23 eV, dipole −0.07 eV and work of separation 1.24 J/m², with a bare ionisation energy of 5.11 eV for Tl₂O and B–Tl nearest across (its joined cell's furthest atom, of O, moved 0.63 Å; less sure, for charge in r²SCAN's own bands and a negative barrier)", "in the same DFT with Tl₂O ending in another arrangement of the same planes and TiB ending in TiB, TiB at 1.3 Å, TiB at 2.3 Å, which ranks 0.15 J/m² behind: electron barrier −0.17 eV, hole barrier 1.13 eV, dipole −0.37 eV and work of separation 1.04 J/m², with a bare ionisation energy of 5.11 eV for Tl₂O, a bare work function of 3.61 eV for TiB and Ti–Tl nearest across (its joined cell's furthest atom, of Tl, moved 0.42 Å; less sure, for charge in r²SCAN's own bands and a negative barrier)", "another pair of endings ties with the first, in this ranking or in the potential's alone, so its values could have come first"], "bonding": "shortest distance across 2.58 Å (B–Tl, the film's atom first); contacts within 1.17 times their covalent radii and 0.7 Å of both atoms' shortest: B–Tl 4.0 per nm² at 2.58–2.62 Å, Ti–Tl 17.4 per nm² at 2.84–3.52 Å", "structure": {"cell_A": [[0.0, 6.084, 0.0], [-12.294, -3.042, 0.0], [0.0, 0.0, 50.4]], "symbols": "Tl O Tl Tl O Tl Tl O Tl Tl O Tl Tl O Tl Tl O Tl Tl O Tl Tl O Tl Tl O Tl Tl O Tl Tl O Tl Tl O Tl Tl O Tl Tl O Tl Tl O Tl Tl O Tl Tl O Tl Tl O Tl Tl O Tl Tl O Tl Tl O Tl Tl O Tl Tl O Tl Tl O Tl Tl O Tl Tl O Tl Tl O Tl Tl O Tl Ti B B Ti Ti B B Ti Ti B B Ti Ti B B Ti Ti B B Ti Ti B B Ti Ti B B Ti Ti B B Ti Ti B B Ti Ti B B Ti Ti B B Ti Ti B B Ti Ti B B Ti Ti B B Ti Ti B B Ti Ti B B Ti Ti B B Ti Ti B B Ti Ti B B Ti Ti B B Ti Ti B B Ti Ti B B Ti Ti B B Ti Ti B B Ti", "substrate_atoms": 84, "positions_from_the_learned_potential_A": [[-8.78, 1.02, 6.76], [-10.54, 0.0, 8.26], [-10.54, 2.03, 9.78], [-8.78, 1.01, 13.21], [-8.78, 3.04, 14.72], [-10.54, 2.03, 16.24], [-8.78, 3.04, 19.58], [-10.54, 2.03, 21.09], [-8.78, 1.01, 22.6], [-10.5, 0.03, 25.85], [-10.58, 2.29, 26.96], [-9.01, 0.87, 28.85], [-5.27, 1.02, 6.76], [-7.03, 0.0, 8.26], [-7.02, 2.03, 9.78], [-5.27, 1.01, 13.21], [-5.27, 3.04, 14.72], [-7.02, 2.03, 16.24], [-5.27, 3.04, 19.58], [-7.02, 2.03, 21.09], [-5.27, 1.01, 22.6], [-7.12, -0.07, 26.0], [-7.11, 1.75, 27.8], [-5.41, 0.71, 28.93], [-7.02, 4.06, 6.76], [-8.79, 3.04, 8.26], [-8.78, -1.01, 9.78], [-7.02, 4.06, 13.21], [-7.02, -0.0, 14.72], [-8.78, -1.01, 16.24], [-7.02, -0.0, 19.58], [-8.78, -1.01, 21.09], [-7.02, 4.06, 22.6], [-8.66, 3.1, 25.88], [-8.63, -1.19, 27.83], [-7.14, 3.84, 29.36], [-1.76, 1.02, 6.76], [-3.52, 0.0, 8.26], [-3.51, 2.03, 9.78], [-1.76, 1.01, 13.21], [-1.76, 3.04, 14.72], [-3.51, 2.03, 16.24], [-1.76, 3.04, 19.58], [-3.51, 2.03, 21.09], [-1.76, 1.01, 22.6], [-3.53, -0.03, 25.87], [-3.79, 1.94, 27.46], [-1.81, 0.72, 29.02], [-3.51, 4.06, 6.76], [-5.27, 3.04, 8.26], [-5.27, -1.01, 9.78], [-3.51, 4.06, 13.21], [-3.51, -0.0, 14.72], [-5.27, -1.01, 16.24], [-3.51, -0.0, 19.58], [-5.27, -1.01, 21.09], [-3.51, 4.06, 22.6], [-5.39, 2.97, 25.91], [-5.24, -0.95, 27.31], [-3.72, 3.78, 28.79], [-10.54, -2.03, 6.76], [-0.0, 0.0, 8.26], [-12.29, -1.01, 9.78], [-10.54, -2.03, 13.21], [-10.54, -0.0, 14.72], [-12.29, -1.01, 16.24], [-10.54, -0.0, 19.58], [-12.29, -1.01, 21.09], [-10.54, -2.03, 22.6], [-0.2, -0.04, 25.83], [-12.01, -0.82, 27.43], [-10.72, -2.32, 28.69], [-12.29, 1.02, 6.76], [-1.76, 3.04, 8.26], [-1.76, 5.07, 9.78], [-12.29, 1.01, 13.21], [-0.0, 6.08, 14.72], [-1.76, 5.07, 16.24], [-0.0, 6.08, 19.58], [-1.76, 5.07, 21.09], [-0.0, 4.06, 22.6], [-1.72, 2.93, 26.04], [-1.77, 4.51, 27.85], [-0.21, 3.64, 29.31], [-1.21, 2.07, 43.64], [-11.93, 0.54, 43.37], [-5.32, 2.06, 42.69], [-3.56, 3.58, 42.54], [-0.5, 3.58, 41.32], [-2.28, 2.06, 41.28], [-2.65, 3.59, 40.37], [-4.44, 2.06, 40.26], [-1.36, 2.06, 39.1], [-11.85, 0.54, 38.99], [-5.34, 2.06, 38.1], [-3.54, 3.58, 38.0], [-0.47, 3.58, 36.83], [-2.27, 2.06, 36.73], [-2.63, 3.59, 35.83], [-4.43, 2.06, 35.73], [-1.36, 2.06, 34.56], [-11.87, 0.54, 34.45], [-5.35, 2.07, 33.54], [-3.57, 3.59, 33.5], [-0.45, 3.59, 32.26], [-2.25, 2.06, 32.17], [-2.63, 3.58, 31.48], [-4.32, 2.07, 31.23], [-7.36, -0.98, 43.64], [-5.79, 0.54, 43.37], [-11.47, -0.98, 42.69], [-9.71, 0.54, 42.54], [-6.65, 0.54, 41.32], [-8.43, -0.98, 41.28], [-8.79, 0.54, 40.37], [-10.59, -0.98, 40.26], [-7.51, -0.98, 39.1], [-5.71, 0.54, 38.99], [-11.49, -0.98, 38.1], [-9.69, 0.54, 38.0], [-6.62, 0.54, 36.83], [-8.42, -0.98, 36.73], [-8.78, 0.54, 35.83], [-10.58, -0.98, 35.72], [-7.51, -0.98, 34.56], [-5.72, 0.54, 34.46], [-11.5, -0.98, 33.53], [-9.72, 0.54, 33.5], [-6.62, 0.55, 32.3], [-8.4, -0.98, 32.18], [-8.78, 0.54, 31.49], [-10.46, -1.0, 31.21], [-1.21, 5.11, 43.64], [-11.93, -2.5, 43.37], [-5.32, -0.98, 42.69], [-3.56, 0.54, 42.54], [-0.5, 0.54, 41.32], [-2.28, 5.11, 41.28], [-2.65, 0.54, 40.37], [-4.44, -0.98, 40.26], [-1.36, 5.11, 39.1], [-11.85, -2.5, 38.99], [-5.34, -0.98, 38.1], [-3.54, 0.54, 38.0], [-0.47, 0.54, 36.83], [-2.27, 5.11, 36.73], [-2.63, 0.54, 35.83], [-4.43, -0.98, 35.72], [-1.36, 5.1, 34.56], [-11.86, -2.5, 34.46], [-5.35, -0.98, 33.54], [-3.57, 0.54, 33.5], [-0.47, 0.55, 32.31], [-2.24, 5.11, 32.15], [-2.67, 0.54, 31.46], [-4.32, -0.96, 31.2], [-7.36, 2.07, 43.64], [-5.79, 3.59, 43.37], [-11.47, 2.06, 42.69], [-9.71, 3.58, 42.54], [-6.65, 3.58, 41.32], [-8.43, 2.06, 41.28], [-8.79, 3.59, 40.37], [-10.59, 2.06, 40.26], [-7.51, 2.06, 39.1], [-5.71, 3.59, 38.99], [-11.49, 2.06, 38.1], [-9.69, 3.58, 38.0], [-6.62, 3.58, 36.83], [-8.42, 2.06, 36.73], [-8.78, 3.59, 35.83], [-10.58, 2.06, 35.72], [-7.51, 2.06, 34.56], [-5.72, 3.59, 34.46], [-11.5, 2.06, 33.54], [-9.71, 3.58, 33.5], [-6.62, 3.59, 32.29], [-8.4, 2.06, 32.18], [-8.81, 3.58, 31.46], [-10.42, 2.08, 31.12]], "relaxed_positions_A": [[-8.78, 1.02, 6.76], [-10.54, 0.0, 8.26], [-10.54, 2.03, 9.78], [-8.78, 1.01, 13.21], [-8.78, 3.04, 14.72], [-10.54, 2.03, 16.24], [-8.78, 3.04, 19.58], [-10.54, 2.03, 21.09], [-8.78, 1.01, 22.6], [-10.44, -0.07, 25.71], [-10.46, 1.95, 27.34], [-9.1, 0.68, 28.9], [-5.27, 1.02, 6.76], [-7.03, 0.0, 8.26], [-7.02, 2.03, 9.78], [-5.27, 1.01, 13.21], [-5.27, 3.04, 14.72], [-7.02, 2.03, 16.24], [-5.27, 3.04, 19.58], [-7.02, 2.03, 21.09], [-5.27, 1.01, 22.6], [-7.12, -0.13, 26.04], [-7.28, 1.69, 27.91], [-5.47, 0.68, 28.94], [-7.02, 4.06, 6.76], [-8.79, 3.04, 8.26], [-8.78, -1.01, 9.78], [-7.02, 4.06, 13.21], [-7.02, 0.0, 14.72], [-8.78, -1.01, 16.24], [-7.02, 0.0, 19.58], [-8.78, -1.01, 21.09], [-7.02, 4.06, 22.6], [-8.68, 2.96, 26.08], [-8.54, -1.25, 27.8], [-7.18, 3.74, 29.42], [-1.76, 1.02, 6.76], [-3.52, 0.0, 8.26], [-3.51, 2.03, 9.78], [-1.76, 1.01, 13.21], [-1.76, 3.04, 14.72], [-3.51, 2.03, 16.24], [-1.76, 3.04, 19.58], [-3.51, 2.03, 21.09], [-1.76, 1.01, 22.6], [-3.51, -0.07, 25.92], [-3.9, 1.91, 27.41], [-1.85, 0.8, 29.0], [-3.51, 4.06, 6.76], [-5.27, 3.04, 8.26], [-5.27, -1.01, 9.78], [-3.51, 4.06, 13.21], [-3.51, 0.0, 14.72], [-5.27, -1.01, 16.24], [-3.51, 0.0, 19.58], [-5.27, -1.01, 21.09], [-3.51, 4.06, 22.6], [-5.4, 2.94, 25.83], [-5.23, -1.02, 27.32], [-3.77, 3.75, 28.74], [-10.54, -2.03, 6.76], [-0.0, 0.0, 8.26], [-12.29, -1.01, 9.78], [-10.54, -2.03, 13.21], [-10.54, 0.0, 14.72], [-12.29, -1.01, 16.24], [-10.54, 0.0, 19.58], [-12.29, -1.01, 21.09], [-10.54, -2.03, 22.6], [-0.09, -0.33, 25.88], [-11.92, -1.32, 26.98], [-10.85, -2.32, 28.71], [-12.29, 1.02, 6.76], [-1.76, 3.04, 8.26], [-1.76, 5.07, 9.78], [-12.29, 1.01, 13.21], [0.0, 6.08, 14.72], [-1.76, 5.07, 16.24], [0.0, 6.08, 19.58], [-1.76, 5.07, 21.09], [0.0, 4.06, 22.6], [-1.68, 2.82, 26.03], [-1.75, 4.52, 27.84], [-0.36, 3.77, 29.45], [-1.2, 2.14, 43.64], [-11.92, 0.61, 43.36], [-5.31, 2.13, 42.68], [-3.55, 3.65, 42.54], [-0.49, 3.65, 41.32], [-2.27, 2.13, 41.27], [-2.64, 3.66, 40.36], [-4.43, 2.13, 40.26], [-1.35, 2.13, 39.09], [-11.84, 0.61, 38.99], [-5.33, 2.13, 38.09], [-3.54, 3.65, 37.99], [-0.46, 3.65, 36.82], [-2.26, 2.13, 36.72], [-2.62, 3.65, 35.82], [-4.42, 2.13, 35.72], [-1.34, 2.13, 34.54], [-11.86, 0.61, 34.44], [-5.33, 2.13, 33.53], [-3.56, 3.65, 33.51], [-0.45, 3.66, 32.29], [-2.26, 2.12, 32.17], [-2.64, 3.65, 31.48], [-4.35, 2.15, 31.18], [-7.35, -0.91, 43.64], [-5.78, 0.61, 43.36], [-11.46, -0.91, 42.68], [-9.7, 0.61, 42.54], [-6.64, 0.61, 41.32], [-8.42, -0.91, 41.27], [-8.78, 0.61, 40.36], [-10.58, -0.91, 40.26], [-7.5, -0.91, 39.09], [-5.7, 0.61, 38.99], [-11.48, -0.91, 38.09], [-9.68, 0.61, 37.99], [-6.61, 0.61, 36.82], [-8.41, -0.91, 36.72], [-8.77, 0.61, 35.82], [-10.56, -0.91, 35.71], [-7.49, -0.91, 34.54], [-5.71, 0.61, 34.44], [-11.47, -0.91, 33.52], [-9.71, 0.62, 33.51], [-6.59, 0.62, 32.28], [-8.4, -0.89, 32.18], [-8.78, 0.63, 31.5], [-10.49, -0.91, 31.15], [-1.2, 5.18, 43.64], [-11.92, -2.43, 43.36], [-5.31, -0.91, 42.68], [-3.55, 0.61, 42.54], [-0.49, 0.61, 41.32], [-2.27, 5.18, 41.27], [-2.64, 0.61, 40.36], [-4.43, -0.91, 40.26], [-1.35, 5.18, 39.09], [-11.84, -2.43, 38.99], [-5.33, -0.91, 38.09], [-3.54, 0.61, 37.99], [-0.46, 0.61, 36.82], [-2.26, 5.18, 36.72], [-2.62, 0.61, 35.82], [-4.42, -0.91, 35.71], [-1.34, 5.17, 34.54], [-11.85, -2.43, 34.43], [-5.33, -0.91, 33.52], [-3.56, 0.61, 33.5], [-0.45, 0.6, 32.27], [-2.26, 5.18, 32.16], [-2.7, 0.61, 31.45], [-4.34, -0.92, 31.16], [-7.35, 2.14, 43.64], [-5.78, 3.66, 43.36], [-11.46, 2.13, 42.68], [-9.7, 3.65, 42.54], [-6.64, 3.65, 41.32], [-8.42, 2.13, 41.27], [-8.78, 3.66, 40.36], [-10.58, 2.13, 40.26], [-7.5, 2.13, 39.09], [-5.7, 3.66, 38.99], [-11.48, 2.13, 38.09], [-9.68, 3.65, 37.99], [-6.61, 3.65, 36.82], [-8.41, 2.13, 36.72], [-8.77, 3.65, 35.82], [-10.57, 2.14, 35.71], [-7.49, 2.14, 34.54], [-5.71, 3.65, 34.43], [-11.47, 2.14, 33.53], [-9.7, 3.66, 33.48], [-6.6, 3.66, 32.27], [-8.4, 2.14, 32.19], [-8.8, 3.67, 31.43], [-10.47, 2.19, 31.15]], "largest_force_eV_per_A": 0.042}, "notes_on_the_results": {"warnings": ["The Fermi level has reached r²SCAN's own conduction band, whose carriers hold it back, so the barriers are less sure. The edges are read just behind the relaxed atoms.", "A negative barrier's size isn't reliable, since the edges were corrected after the charge had settled, and the k-mesh misses the band's extremum. It means that there is little or no barrier, and that the other is about the gap."]}, "run_times": ["structure search with the learned potential PET-MAD and D3 (180 atoms): 368 s on 16 vCPUs (AMD EPYC).", "r²SCAN+rVV10 potentials and edges of a bulk crystal in our DFT code (6 atoms): 14 s on 16 vCPUs (Intel Xeon).", "HSE06 band edges of a bulk crystal in our DFT code (6 atoms): 8 s on 16 vCPUs (AMD EPYC).", "r²SCAN+rVV10 relaxation of a slab in our DFT code, 7 runs (84 to 180 atoms): 51 to 1,040 s each on 16 vCPUs (AMD EPYC).", "r²SCAN+rVV10 single point of a slab in our DFT code, 3 runs (180 atoms): 320 to 402 s each on 60 vCPUs (AMD EPYC, Intel Xeon).", "r²SCAN+rVV10 single point of a slab in our DFT code, 4 runs (84 to 96 atoms): 95 to 164 s each on 16 vCPUs (AMD EPYC, Intel Xeon)."]}